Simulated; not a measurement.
{"reaction": "MoO2Br2 + HI → MoO2BrI + HBr", "what": "Protolysis in the gas: the I of HI takes the place of Br on Mo, and that leaves with its H.", "about": "One reaction of two uncharged molecules in the gas. The first is a precursor for atomic layer or chemical vapour deposition, a fragment of one or the product of its earlier exchanges, and the other a co-reactant, etchant, by-product or radical that it may meet. Such reactions run where doses overlap, and are only analogues of those on a surface. The reaction was listed by rule, so the same pair may react faster in another way, and its molecules may never have been made. Each is taken as a monomer, though some, such as BH3 and many of Al's, dimerise. Formulas show which atoms are joined, and no multiple bonds.", "method": {"program": "PySCF 2.15.1, in Gaussian basis sets with density fitting. Elements beyond Kr have scalar-relativistic core potentials, and lighter ones no relativity.", "search": "The learned potential OrbMol-v2 searched each molecule's shapes, conformers and spins. It sought the path from random guesses with the bonds half made, and by drawing the free molecules together, and followed each saddle down on both sides. Isomers of one complex are taken to interconvert freely.", "structures": "The lowest few forms of each molecule and the lowest path's saddles were relaxed in ωB97X-D3(BJ), in def2-TZVP with def2-SVP on C and H. So were that path's intermediates, and the reactants' complex and the deepest one where the potential binds them by over 34 kJ/mol, in one whole spin. That functional also gave the harmonic vibrations (by finite differences), the dipoles, the Mayer bond orders and the Hirshfeld charges, whose free atoms are spherical, spin-restricted Hartree–Fock ones.", "energies": "Single points on those structures in def2-TZVPD, with no counterpoise correction. ωB97M-V is the main method, and each molecule has the spin that is lowest in it. Open shells are unrestricted, and so is a singlet saddle, pair's complex or molecule with a partly filled d shell, where ωB97X-D3(BJ) finds that lower. Those states were tested for stability only in that functional, from which the others start. The d⁰ molecules of Cr, Ru and Os were tested too, unless a doubt says otherwise, but are taken as open shells only where all four functionals prefer that by 8 kJ/mol or more, since exact exchange favours it. Other singlet molecules are restricted and untested. r²SCAN has no exact exchange, and usually puts barriers too low. Spin–orbit coupling is left out, but for the levels of free O, OH and halogen atoms, which are from separate first-order PBE0 runs in our DFT code.", "CCSD(T)": "On restricted Hartree–Fock orbitals with a frozen core, in def2-TZVPP, plus MP2's change on going to def2-QZVPP. It isn't extrapolated to a complete basis. Transition metals' outer s and p shells, and the d shells of Ga to Br and In to I, are correlated in these valence bases with no counterpoise correction, which overbinds their saddles and complexes (by up to 26 kJ/mol, or 39%, in a few tests in MP2).", "thermal_terms": "Ideal gases at 1 bar, of rigid rotors with unscaled harmonic vibrations, each in one conformer. The entropy of modes under about 100 cm⁻¹ is damped by Grimme's formula. All the methods share these terms.", "rates": "Transition-state theory from the free reactants over each saddle, with Eckart's tunnelling. That is in series with their meeting, as hard spheres 5 Å across, and with the products' parting, by detailed balance with such a meeting (or for a single product, with its falling apart at kT/h). They're forward rates, in the limit of high pressure, with any complex in a steady state. An error of 10 kJ/mol changes one eightfold at 300 °C. The shared entropies' error can be tenfold too, and isn't in the spread."}, "known_errors": ["Against measurements on small molecules, ωB97M-V missed three of our five marks. Its reaction enthalpies are off by 7 kJ/mol on average (8%) in 27 cases with no transition metal, which passed, and by 20 (24%) in 14 with one, which missed. Its 16 rates of abstraction are off threefold on average, which passed. Its 12 other rates are off twentyfold, and their changes between like cases by 106%, which missed. The worst are its only two of transition metals: Ti(NMe2)4 with NH3 is ten million times too slow, for no known reason, and Fe(CO)4 with H2, which changes spin, 20,000 times too fast. Its 20 activation energies are off by 7 kJ/mol (42%), which missed. In that order CCSD(T), which lacks that Ti case, is off by 6%, 16%, elevenfold, eightfold and 21%. Four more cases have no calculated rate. Nearly all the rates are of silanes and germanes, and none is of Mo, W, Ru, Rh or Ir, nor of an exchange between centres, a silylation, an addition to an oxo or a transfer of O.", "In 47 random cases with a rate, most of them small, a separate search from other random starts gave one over ten times higher in 1 (2%), by 300,000 times, and over ten times lower in 2.", "DFT refines only the potential's lowest saddle for a stage, unless that fails. "], "molecules": {"MoO2Br2": {"spin": "singlet", "reacting_bonds": ["Mo–Br 2.38 Å, order 1.03"], "charges_e": ["Mo +0.83"], "dipole_D": 1.25, "symmetry_number": 2}, "HI": {"spin": "singlet", "reacting_bonds": ["H–I 1.61 Å, order 0.99"], "dipole_D": 0.51, "symmetry_number": 1}, "MoO2BrI": {"spin": "singlet", "reacting_bonds": ["Mo–I 2.57 Å, order 1.13"], "charges_e": ["Mo +0.79"], "dipole_D": 1.55, "symmetry_number": 1}, "HBr": {"spin": "singlet", "reacting_bonds": ["H–Br 1.42 Å, order 0.99"], "dipole_D": 0.95, "symmetry_number": 1}}, "reaction_enthalpy_at_298_K_kJ_mol": {"ωB97M-V": 5.8, "PW6B95-D3(BJ)": 2.4, "PBE0-D3(BJ)": 2.2, "r²SCAN-D4": 4.6, "CCSD(T)": 0.6, "range": "5.2 kJ/mol, of values near zero", "signs": "too near zero to tell"}, "of_which_zero_point_kJ_mol": 1.3, "reaction_entropy_at_298_K_J_mol_K": 5.1, "ωB97M-V_reaction_free_energy_at_1_bar_kJ_mol": {"100 °C": 3.9, "200 °C": 3.5, "300 °C": 3.1, "400 °C": 2.6}, "paths": [{"whole_spin": "singlet", "tries": 192, "path": "The lowest found. A lower one may exist.", "stages": [{"saddle_between": "the reactants' complex and the products' complex, by descents in DFT", "imaginary_mode_cm-1": "538i", "enthalpy_over_the_free_reactants_at_298_K_kJ_mol": {"ωB97M-V": 61.7, "PW6B95-D3(BJ)": 50.5, "PBE0-D3(BJ)": 41.8, "r²SCAN-D4": 44.0, "CCSD(T)": 48.6, "range": "19.9 kJ/mol, 40% of their mean size", "signs": "agree"}, "of_which_zero_point_kJ_mol": -2.9, "entropy_at_298_K_J_mol_K": -145.4, "parting": ["Mo–Br 2.63 Å, order 0.67", "H–I 1.79 Å, order 0.59"], "forming": ["Mo–I 2.84 Å, order 0.66", "H–Br 1.79 Å, order 0.35"], "charge_on_the_first_reactants_atoms_e": -0.1, "structure_Å": "Mo 0.00 0.00 0.00; Br -1.34 1.98 -0.38; Br -1.68 -1.08 -1.71; O 1.53 0.52 -0.38; O -0.08 -0.18 1.65; I 0.86 -2.69 -0.25; H -0.57 -2.42 -1.29"}]}], "rates": {"°C": [100, 200, 300, 400], "log10_rate_constant_cm3_per_molecule_and_s": {"ωB97M-V": [-22.6, -20.6, -19.3, -18.4], "PW6B95-D3(BJ)": [-21.0, -19.4, -18.3, -17.5], "PBE0-D3(BJ)": [-19.8, -18.4, -17.5, -16.8], "r²SCAN-D4": [-20.1, -18.7, -17.7, -17.0], "CCSD(T)": [-20.7, -19.2, -18.1, -17.3], "range": [2.8, 2.2, 1.8, 1.6]}, "ωB97M-V_log10_chance_per_collision": [-13.0, -11.0, -9.8, -8.8], "ωB97M-V_limited_at_300_°C_by": "a saddle", "ωB97M-V_tunnelling_factor_at_the_highest_saddle": [1.2, 1.1, 1.1, 1.1]}, "run_times": ["search over shapes, conformers and spins, with the learned potential OrbMol-v2, 4 runs (2 to 5 atoms): 7 to 17 s each on 4 vCPUs (AMD EPYC, Intel Xeon).", "ωB97X-D3(BJ) relaxations and vibrations, and single points in four functionals, in PySCF, 2 runs (5 atoms): 253 to 280 s each on 8 vCPUs (AMD EPYC).", "ωB97X-D3(BJ) relaxations and vibrations, and single points in four functionals, in PySCF, 2 runs (2 atoms): 10 to 11 s each on 4 vCPUs (AMD EPYC).", "search for a reaction's path, with the learned potential OrbMol-v2, 2 runs (7 atoms): 117 to 168 s each on 16 vCPUs (AMD EPYC, Intel Xeon).", "ωB97X-D3(BJ) saddle search and vibrations, and single points in four functionals, in PySCF (7 atoms): 1,783 s on 8 vCPUs (AMD EPYC).", "CCSD(T) in a triple-zeta basis, and MP2 in that and a quadruple-zeta one, in PySCF (7 atoms): 1,694 s on 16 vCPUs (AMD EPYC).", "CCSD(T) in a triple-zeta basis, and MP2 in that and a quadruple-zeta one, in PySCF, 2 runs (5 atoms): 787 to 796 s each on 8 vCPUs (AMD EPYC).", "CCSD(T) in a triple-zeta basis, and MP2 in that and a quadruple-zeta one, in PySCF, 2 runs (2 atoms): 5 to 6 s each on 4 vCPUs (AMD EPYC)."]}